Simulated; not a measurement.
{"formula": "Li7B18Cl", "space_group": "Amm2", "property": "effective masses", "method": {"name": "r²SCAN without spin–orbit coupling or phonons, as the bare bands' conductivity masses, averaged over each edge's carriers at 300 K", "program": "The DFT code and BoltzTraP2 26.3.1", "known_error": "In our tests against HSE06 with spin–orbit coupling, r²SCAN's mean masses were 8% off for the electrons of 12 semiconductors and 13% off for the holes of nine, which were mostly too light."}, "notes": ["A carrier's mass is the harmonic mean over directions.", "The distance to the next band is the least at one k-point, among the states within 0.1 eV of the edge.", "The remaining notes are on the crystal's structure and ground state.", "The gap in r²SCAN is typically 20 to 30% too narrow, by our tests."], "structure": {"cell": {"a": 4.165, "b": 8.235, "c": 14.318}, "sites": [["Li", "2a", 0, 0, 0], ["Li", "2a", 0, 0, 0.4084], ["Li", "2b", 0.5, 0, 0.6351], ["Li", "4d", 0, 0.2251, 0.815], ["Li", "4d", 0, 0.2335, 0.1239], ["B", "4c", 0.2037, 0, 0.2165], ["B", "4e", 0.5, 0.1035, 0.4899], ["B", "4e", 0.5, 0.1036, 0.9417], ["B", "4e", 0.5, 0.108, 0.1552], ["B", "4e", 0.5, 0.1076, 0.2782], ["B", "4e", 0.5, 0.2093, 0.3823], ["B", "4e", 0.5, 0.2126, 0.051], ["B", "8f", 0.2057, 0.25, 0.4662], ["Cl", "2a", 0, 0, 0.7096]], "relaxed_in": "r²SCAN", "starting_structure": "a guess, made by putting other elements into another crystal's structure, and relaxing or resizing it with learned potentials"}, "values": {"electron_mass_mₑ": 0.39, "electron_masses_by_direction_mₑ": {"along a": 0.26, "along b": 0.43, "along c": 0.67}, "electron_density_of_states_mass_mₑ": 0.41, "effective_density_of_conduction_states_at_300_K_per_cm3": 6.6e+18, "conduction_bottom_at": "Γ", "distance_to_the_next_conduction_band_eV": 0.67, "hole_mass_mₑ": 0.35, "hole_masses_by_direction_mₑ": {"along a": 0.21, "along c": 0.43, "along b": 0.74}, "hole_density_of_states_mass_mₑ": 0.44, "effective_density_of_valence_states_at_300_K_per_cm3": 7.4e+18, "valence_top_at": "Γ", "distance_to_the_next_valence_band_eV": 0.0}, "ground_state": {"method": "r²SCAN", "program": "dft", "energy_above_hull_meV_per_atom": 0, "magnetic_order": "none"}, "run_times": {"this_property": ["r²SCAN single point with band energies, 6 runs (26 atoms, 54 k-points): from 5 s (bands at 118 k-points) to 29 s (bands at 320 k-points) on 16 vCPUs, summing to 81 s.", "BoltzTraP2, band interpolation and Boltzmann transport (26 atoms, 4 bands, 649 irreducible k-points): 14 s on 4 vCPUs (AMD EPYC).", "Together these used 23 vCPU-minutes."]}}